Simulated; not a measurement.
{"series": "Diffusion of Sn along the Σ7 (321)[-111] symmetric tilt boundary of metals", "what_changes": "the host", "about": "These values are gathered from the members' own records, and the series may have further members that aren't given here. A pair of members is compared in the methods that have both. The methods disagree on it if two put it in opposite orders, each by more than any stated margin, and it's otherwise too close to tell if one is within that margin. Signs are counted likewise. A percentage is null where the mean size is within the margin. Agreement between methods doesn't show that they're right.", "quantities": [{"quantity": "activation energy in the easiest direction, in eV", "methods_and_checks": ["r²SCAN forms and saddles in the DFT code, from a learned potential's search, with the other methods as single points on those structures, scaled to their own lattices. They're at 0 K, with one defect in a small periodic cell. Each activation energy counts from the lowest state in its own cell, so a boundary that binds the mover can have a higher one than the crystal and still carry more. H, B, C, N and O were made to travel only as interstitials. This sort missed its lab check, of activation energies in metals. Differences between guests in one metal were off by 0.41 eV, or 148% of their measured size. Differences between metals' self-diffusion were off by 0.50 eV, or 54% of their measured size. Most guests' measurements are of the triple product, which includes segregation, and were compared with the route's top over the guest in the perfect crystal. The median of three of our higher-energy boundaries stood for a polycrystal. Each was taken in its easiest direction, though a real polycrystal needs the harder ones too."], "members": [{"member": "Mo (bcc)", "r²SCAN": 2.89, "PBEsol": 2.92, "RPBE": 2.75}, {"member": "Rh (fcc)", "r²SCAN": 1.6, "PBEsol": 1.65, "RPBE": 1.41}, {"member": "Ir (fcc)", "r²SCAN": 2.46, "PBEsol": 2.5, "RPBE": 2.23}], "agreement": {"margin": 0.05, "all methods": {"on_each_member's_sign": {"agree": 3, "disagree": 0}, "on_each_pair's_order": {"agree": 3, "disagree": 0}}, "PBEsol against r²SCAN": {"on_each_member's_sign": {"agree": 3, "disagree": 0}, "on_each_pair's_order": {"agree": 3, "disagree": 0}, "mean_difference": 0.04, "mean_absolute_difference_as_percent_of_the_mean_size": 1.7, "mean_absolute_difference_in_changes_between_members_as_percent_of_their_mean_size": 1.6}, "RPBE against r²SCAN": {"on_each_member's_sign": {"agree": 3, "disagree": 0}, "on_each_pair's_order": {"agree": 3, "disagree": 0}, "mean_difference": -0.187, "mean_absolute_difference_as_percent_of_the_mean_size": 8.1, "mean_absolute_difference_in_changes_between_members_as_percent_of_their_mean_size": 7.0}}}, {"quantity": "segregation energy of the lowest state, in eV (negative where it's bound)", "methods_and_checks": ["r²SCAN forms and saddles in the DFT code, from a learned potential's search, with the other methods as single points on those structures, scaled to their own lattices. They're at 0 K, with one defect in a small periodic cell. Each activation energy counts from the lowest state in its own cell, so a boundary that binds the mover can have a higher one than the crystal and still carry more. H, B, C, N and O were made to travel only as interstitials. This sort missed its lab check, of activation energies in metals. Differences between guests in one metal were off by 0.41 eV, or 148% of their measured size. Differences between metals' self-diffusion were off by 0.50 eV, or 54% of their measured size. Most guests' measurements are of the triple product, which includes segregation, and were compared with the route's top over the guest in the perfect crystal. The median of three of our higher-energy boundaries stood for a polycrystal. Each was taken in its easiest direction, though a real polycrystal needs the harder ones too."], "members": [{"member": "Mo (bcc)", "r²SCAN": -0.88, "PBEsol": -0.91, "RPBE": -0.91}, {"member": "Rh (fcc)", "r²SCAN": -0.28, "PBEsol": -0.35, "RPBE": -0.3}, {"member": "Ir (fcc)", "r²SCAN": -0.78, "PBEsol": -0.87, "RPBE": -0.8}], "agreement": {"margin": 0.05, "all methods": {"on_each_member's_sign": {"agree": 3, "disagree": 0}, "on_each_pair's_order": {"agree": 2, "disagree": 0, "too_close_to_tell": 1}}, "PBEsol against r²SCAN": {"on_each_member's_sign": {"agree": 3, "disagree": 0}, "on_each_pair's_order": {"agree": 2, "disagree": 0, "too_close_to_tell": 1}, "mean_difference": -0.0633, "mean_absolute_difference_as_percent_of_the_mean_size": 9.8, "mean_absolute_difference_in_changes_between_members_as_percent_of_their_mean_size": 10.0}, "RPBE against r²SCAN": {"on_each_member's_sign": {"agree": 3, "disagree": 0}, "on_each_pair's_order": {"agree": 3, "disagree": 0}, "mean_difference": -0.0233, "mean_absolute_difference_as_percent_of_the_mean_size": 3.6, "mean_absolute_difference_in_changes_between_members_as_percent_of_their_mean_size": 1.7}}}, {"quantity": "activation energy in the easiest direction less the perfect crystal's, in eV", "methods_and_checks": ["r²SCAN forms and saddles in the DFT code, from a learned potential's search, with the other methods as single points on those structures, scaled to their own lattices. They're at 0 K, with one defect in a small periodic cell. Each activation energy counts from the lowest state in its own cell, so a boundary that binds the mover can have a higher one than the crystal and still carry more. H, B, C, N and O were made to travel only as interstitials. This sort missed its lab check, of activation energies in metals. Differences between guests in one metal were off by 0.41 eV, or 148% of their measured size. Differences between metals' self-diffusion were off by 0.50 eV, or 54% of their measured size. Most guests' measurements are of the triple product, which includes segregation, and were compared with the route's top over the guest in the perfect crystal. The median of three of our higher-energy boundaries stood for a polycrystal. Each was taken in its easiest direction, though a real polycrystal needs the harder ones too."], "members": [{"member": "Mo (bcc)", "r²SCAN": -1.26, "PBEsol": -1.07, "RPBE": -0.96}, {"member": "Rh (fcc)", "r²SCAN": -1.82, "PBEsol": -2.1, "RPBE": -1.75}, {"member": "Ir (fcc)", "r²SCAN": -1.42, "PBEsol": -1.71, "RPBE": -1.39}], "agreement": {"margin": 0.05, "all methods": {"on_each_member's_sign": {"agree": 3, "disagree": 0}, "on_each_pair's_order": {"agree": 3, "disagree": 0}}, "PBEsol against r²SCAN": {"on_each_member's_sign": {"agree": 3, "disagree": 0}, "on_each_pair's_order": {"agree": 3, "disagree": 0}, "mean_difference": -0.127, "mean_absolute_difference_as_percent_of_the_mean_size": 16.9, "mean_absolute_difference_in_changes_between_members_as_percent_of_their_mean_size": 85.7}, "RPBE against r²SCAN": {"on_each_member's_sign": {"agree": 3, "disagree": 0}, "on_each_pair's_order": {"agree": 3, "disagree": 0}, "mean_difference": 0.133, "mean_absolute_difference_as_percent_of_the_mean_size": 8.9, "mean_absolute_difference_in_changes_between_members_as_percent_of_their_mean_size": 48.2}}}, {"quantity": "activation energy of that mover's dilute flux in the easiest direction less the perfect crystal's, in eV (with the segregation energy counted)", "methods_and_checks": ["r²SCAN forms and saddles in the DFT code, from a learned potential's search, with the other methods as single points on those structures, scaled to their own lattices. They're at 0 K, with one defect in a small periodic cell. Each activation energy counts from the lowest state in its own cell, so a boundary that binds the mover can have a higher one than the crystal and still carry more. H, B, C, N and O were made to travel only as interstitials. This sort missed its lab check, of activation energies in metals. Differences between guests in one metal were off by 0.41 eV, or 148% of their measured size. Differences between metals' self-diffusion were off by 0.50 eV, or 54% of their measured size. Most guests' measurements are of the triple product, which includes segregation, and were compared with the route's top over the guest in the perfect crystal. The median of three of our higher-energy boundaries stood for a polycrystal. Each was taken in its easiest direction, though a real polycrystal needs the harder ones too."], "members": [{"member": "Mo (bcc)", "r²SCAN": -2.14, "PBEsol": -1.97, "RPBE": -1.87}, {"member": "Rh (fcc)", "r²SCAN": -2.1, "PBEsol": -2.45, "RPBE": -2.05}, {"member": "Ir (fcc)", "r²SCAN": -2.21, "PBEsol": -2.58, "RPBE": -2.19}], "agreement": {"margin": 0.05, "all methods": {"on_each_member's_sign": {"agree": 3, "disagree": 0}, "on_each_pair's_order": {"agree": 2, "disagree": 0, "too_close_to_tell": 1}}, "PBEsol against r²SCAN": {"on_each_member's_sign": {"agree": 3, "disagree": 0}, "on_each_pair's_order": {"agree": 2, "disagree": 0, "too_close_to_tell": 1}, "mean_difference": -0.183, "mean_absolute_difference_as_percent_of_the_mean_size": 13.8, "mean_absolute_difference_in_changes_between_members_as_percent_of_their_mean_size": 490.9}, "RPBE against r²SCAN": {"on_each_member's_sign": {"agree": 3, "disagree": 0}, "on_each_pair's_order": {"agree": 2, "disagree": 0, "too_close_to_tell": 1}, "mean_difference": 0.113, "mean_absolute_difference_as_percent_of_the_mean_size": 5.3, "mean_absolute_difference_in_changes_between_members_as_percent_of_their_mean_size": 227.3}}}]}